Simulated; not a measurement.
{"material": "Pnna BiTaO₄(010) on Pnma YScO₃(110)", "family": "junctions of semiconductors and insulators", "design": {"substrate": "YScO3", "film": "BiTaO4", "fit": 1}, "method": "One abrupt interface between two stoichiometric slabs in vacuum, at 0 K, with the film strained to the substrate. Indices are on the axes of each space group's standard setting. Each crystal was relaxed beforehand in r²SCAN+rVV10 in VASP. The learned potential PET-MAD ranked its faces and endings, and with D3 chose the arrangement, and but for magnetic metals and some other magnets set the film's thinning and inner displacements and each slab's far face, which DFT holds as they are. r²SCAN+rVV10 in our DFT code (PAW, 480 eV, dipole correction) relaxed up to 6 Å on each side of the interface, and the same atoms of each slab alone, for up to three pairs of endings. The values are those of the pair with the highest work of separation less the cost of its two cuts, which is the potential's less what the bare slabs gain in DFT. Band edges are those of the unstrained bulk crystals in HSE06, plus any spin–orbit shift from r²SCAN in VASP, lined up by the atoms' potentials in each slab's middle, and followed to the interface along any field there.", "check_against_measurements": {"summary": "The valence offsets were compared with published measurements on 103 pairs, whatever face was measured, and the conduction offsets on 40, many of them derived from measured gaps. They were 0.91 and 0.93 eV off (root mean square). Half of the valence offsets were within 0.38 eV, but 19 missed by over 1 eV, and the worst by 3.9 eV. Sorted afterwards, those with a face that is said to be made neutral by a partly filled plane, or with a warning of a field, did no better than predicting no change, and those with a gap of over 6 eV were about 1.2 eV off. The work and the dipole are unchecked. About a fifth of the library was added after this comparison: most of its magnets, ordered alloys and semimetals, every crystal of over 24 atoms, and those with Pr, Nd or a noble gas.", "properties": {"valence offset": {"bar": "missed, with a mean error in a change of 0.92 eV, against a bar of 0.35 and 1.76 for predicting no change", "least_change_taken_as_resolved": "0.95 eV"}, "conduction offset": {"bar": "missed, with a mean error in a change of 0.70 eV, against a bar of 0.35 and 1.42 for predicting no change", "least_change_taken_as_resolved": "0.95 eV"}}}, "warnings": ["Nothing tests how far the two crystals would react in time, or whether this interface could be grown. Other faces, endings or oxygen contents can give very different values."], "caution": "Some of these results are doubtful; see the notes after them.", "substrate": {"formula": "YScO3", "space_group": "Pnma", "lattice_lengths_A": [5.715, 7.888, 5.417], "face": "(110)", "cells_in_the_ending": 1, "outer_planes_before_relaxing": "Y, O₂ at 0.5 Å, O at 0.9 Å, Sc₂ at 1.5 Å (the cut goes through a plane of YO₃, and leaves it partly filled, with O₂)", "on_the_relaxed_bare_face": "each element's outermost atom lies at a depth of 0.0 Å for Y, 0.1 Å for O and 1.2 Å for Sc", "hse06_gap_eV": 6.3, "r2scan_rvv10_gap_without_spin_orbit_coupling_eV": 5.03, "spin_orbit_coupling_included": true, "bare_ionisation_energy_eV": 5.86, "bare_electron_affinity_eV": -0.44}, "film": {"formula": "BiTaO4", "space_group": "Pnna", "lattice_lengths_A": [5.634, 11.756, 4.963], "face": "(010)", "cells_in_the_ending": 1, "outer_planes_before_relaxing": "Bi, O₂ at 1.1 Å, O₂ at 2.3 Å, Ta₂ at 2.9 Å (the cut goes through a plane of Bi₂, and leaves it partly filled, with Bi)", "on_the_relaxed_bare_face": "each element's outermost atom lies at a depth of 0.0 Å for Bi, 0.6 Å for O and 2.5 Å for Ta", "note": "The lattice lengths are the unstrained crystal's, and the bare levels the strained film's.", "hse06_gap_eV": 4.21, "r2scan_rvv10_gap_without_spin_orbit_coupling_eV": 3.47, "spin_orbit_coupling_included": true, "bare_ionisation_energy_eV": 5.46, "bare_electron_affinity_eV": 1.25}, "fit": "2 cells of BiTaO₄(010) on 1 of YScO₃(110), with [100] along [001], in 52.8 Å² and 176 atoms; the film is strained by −1.9% and −3.9% in the plane and +1.4% along its normal", "values": {"valence_offset_eV": 0.57, "conduction_offset_eV": -1.51, "work_of_separation_J_per_m2": 1.31, "shortest_distance_across_A": 2.19, "interface_dipole_eV": 0.17, "alignment": "straddling (type I), with the lower conduction edge in BiTaO₄ and the higher valence edge in BiTaO₄"}, "standard_errors": {}, "definitions": {"valence_offset_eV": "The film's valence edge less the substrate's.", "conduction_offset_eV": "The film's conduction edge less the substrate's.", "work_of_separation_J_per_m2": "The energy to part the interface into two relaxed slabs, with the film still strained.", "shortest_distance_across_A": "The shortest distance between an atom of the substrate and one of the film.", "interface_dipole_eV": "How far joining raises the film's levels against the substrate's, from where a common vacuum level puts them."}, "search": ["the learned potential PET-MAD, with D3's dispersion, relaxed 64 placings of 2 pairs of endings, and has a work of separation of 1.34 J/m² for this one", "YScO₃ ends, before relaxing and in one cell of its face, in Y, O₂ at 0.5 Å, O at 0.9 Å, Sc₂ at 1.5 Å (the cut goes through a plane of YO₃, and leaves it partly filled, with O₂)", "BiTaO₄ ends, before relaxing and in one cell of its face, in Bi, O₂ at 1.1 Å, O₂ at 2.3 Å, Ta₂ at 2.9 Å (the cut goes through a plane of Bi₂, and leaves it partly filled, with Bi)"], "other_endings": ["in the same DFT with YScO₃ ending in O₂, YO at 0.7 Å, Sc₂ at 1.4 Å, YO at 2.1 Å (the cut goes through a plane of YO₃, and leaves it partly filled, with O₂), which ranks 0.18 J/m² behind: valence offset +0.35 eV, conduction offset −1.74 eV, dipole −1.77 eV and work of separation 1.23 J/m², with a bare ionisation energy of 7.58 eV for YScO₃ and O–Y nearest across (its joined cell's furthest atom, of Y, moved 2.15 Å; less sure, for a field in a slab, a rearranged joined cell and the start of a reaction or of mixing)"], "bonding": "shortest distance across 2.19 Å (O–Y, the film's atom first); contacts within 1.17 times their covalent radii and 0.7 Å of both atoms' shortest: O–Y 3.8 per nm² at 2.19–2.39 Å, Bi–O 3.8 per nm² at 2.30–2.31 Å, Bi–Sc 1.9 per nm² at 3.29 Å", "structure": {"cell_A": [[5.417, 0.0, 0.0], [0.0, 9.741, 0.0], [0.0, 0.0, 56.0]], "symbols": "Y O O O Sc Sc O Y O O O O Y O Sc Sc O Y O O O O Y O Sc Sc O Y O O O O Y O Sc Sc O Y O O O O Y O Sc Sc O Y O O O O Y O Sc Sc O Y O O O O Y O Sc Sc O Y O O O O Y O Sc Sc O O O Y Bi O O O O Ta Ta O O O O Bi Bi O O O O Ta Ta O O O O Bi Bi O O O O Ta Ta O O O O Bi Bi O O O O Ta Ta O O O O Bi Bi O O O O Ta Ta O O O O Bi Bi O O O O Ta Ta O O O O Bi Bi O O O O Ta Ta O O O O Bi Bi O O O O Ta Ta O O O O Bi", "substrate_atoms": 80, "positions_from_the_learned_potential_A": [[5.35, 0.51, 6.76], [0.87, 8.28, 6.85], [3.27, 0.29, 6.93], [4.7, 2.63, 7.27], [2.88, 2.09, 7.93], [0.09, 6.87, 7.96], [1.1, 0.92, 8.52], [2.49, 8.78, 8.64], [2.05, 3.75, 8.72], [4.57, 5.41, 9.05], [1.66, 6.72, 9.1], [4.66, 8.28, 9.16], [5.42, 3.35, 9.25], [3.74, 1.37, 9.59], [5.42, 0.3, 10.24], [2.77, 5.18, 10.02], [1.65, 8.97, 10.74], [0.11, 6.92, 11.02], [0.69, 2.08, 11.06], [3.75, 3.74, 11.24], [1.1, 4.94, 11.35], [3.41, 6.6, 11.55], [2.81, 1.74, 11.61], [4.37, 9.48, 11.88], [2.71, 8.38, 12.44], [0.0, 3.51, 12.44], [1.03, 7.31, 13.02], [2.61, 5.32, 13.3], [2.01, 0.43, 13.33], [4.39, 2.05, 13.55], [1.68, 3.3, 13.64], [4.71, 4.92, 13.86], [5.31, 0.02, 13.89], [3.73, 7.78, 14.17], [0.0, 6.71, 14.75], [2.71, 1.84, 14.75], [1.68, 5.63, 15.33], [0.1, 3.65, 15.62], [0.7, 8.49, 15.65], [3.73, 0.37, 15.86], [1.03, 1.62, 15.96], [3.41, 3.24, 16.18], [2.81, 8.09, 16.21], [4.39, 6.11, 16.49], [2.71, 5.03, 17.07], [0.0, 0.16, 17.07], [1.03, 3.95, 17.65], [2.61, 1.97, 17.93], [2.01, 6.82, 17.96], [4.39, 8.44, 18.18], [1.68, 9.68, 18.27], [4.71, 1.56, 18.49], [5.31, 6.41, 18.52], [3.73, 4.43, 18.8], [0.0, 3.35, 19.38], [2.71, 8.22, 19.38], [1.65, 2.25, 19.95], [0.09, 0.24, 20.19], [0.69, 5.13, 20.29], [3.81, 6.8, 20.48], [1.05, 7.99, 20.59], [3.39, 9.65, 20.77], [2.82, 4.82, 20.8], [4.32, 2.75, 21.04], [2.69, 1.68, 21.63], [0.06, 6.57, 21.82], [0.99, 0.66, 22.18], [2.7, 8.39, 22.61], [1.98, 3.52, 22.6], [4.38, 5.02, 22.74], [1.87, 6.33, 22.82], [4.76, 7.99, 23.13], [5.24, 2.96, 23.03], [3.77, 1.01, 23.34], [0.12, 9.73, 23.83], [2.82, 4.85, 23.89], [1.86, 9.04, 24.58], [0.68, 1.85, 24.72], [3.67, 3.34, 24.9], [2.7, 1.23, 25.38], [2.6, 5.19, 49.24], [3.32, 2.08, 48.53], [0.72, 5.74, 48.61], [5.09, 3.64, 47.17], [2.47, 4.38, 47.3], [0.59, 5.21, 46.73], [3.39, 2.73, 46.7], [4.5, 1.24, 46.03], [1.8, 6.74, 46.08], [3.73, 3.48, 44.86], [1.08, 4.49, 44.93], [2.97, 5.16, 43.79], [0.24, 2.88, 43.8], [4.8, 4.42, 42.62], [2.07, 3.64, 42.6], [3.57, 6.43, 41.53], [0.85, 1.63, 41.5], [2.33, 2.78, 40.82], [5.04, 5.22, 40.8], [3.57, 4.06, 40.13], [0.86, 4.0, 40.1], [4.77, 6.08, 39.03], [2.09, 1.99, 39.01], [2.95, 5.32, 37.83], [0.26, 2.73, 37.84], [3.86, 1.96, 36.64], [1.13, 6.06, 36.66], [5.06, 3.99, 35.54], [2.35, 4.05, 35.57], [0.88, 5.25, 34.85], [3.59, 2.82, 34.86], [5.06, 1.62, 34.14], [2.36, 6.42, 34.17], [3.83, 3.62, 33.05], [1.15, 4.39, 33.07], [2.97, 5.16, 31.87], [0.24, 2.88, 31.88], [4.87, 4.55, 30.78], [2.18, 3.48, 30.78], [3.2, 6.15, 29.5], [0.53, 1.84, 29.47], [2.27, 2.82, 28.89], [4.94, 5.34, 28.92], [3.86, 3.68, 28.31], [1.05, 4.3, 28.44], [4.67, 5.9, 27.07], [1.84, 2.13, 27.17], [5.3, 3.1, 26.52], [2.6, 0.31, 49.24], [3.32, 6.95, 48.53], [0.72, 0.87, 48.61], [5.09, 8.51, 47.17], [2.47, 9.25, 47.3], [0.59, 0.34, 46.73], [3.39, 7.6, 46.7], [4.5, 6.11, 46.03], [1.8, 1.87, 46.08], [3.73, 8.35, 44.86], [1.08, 9.36, 44.93], [2.97, 0.29, 43.79], [0.24, 7.75, 43.8], [4.8, 9.29, 42.62], [2.07, 8.52, 42.6], [3.57, 1.56, 41.53], [0.85, 6.5, 41.5], [2.33, 7.66, 40.82], [5.04, 0.35, 40.8], [3.57, 8.93, 40.13], [0.86, 8.87, 40.1], [4.77, 1.21, 39.03], [2.09, 6.86, 39.01], [2.95, 0.45, 37.83], [0.26, 7.6, 37.84], [3.86, 6.83, 36.64], [1.13, 1.19, 36.66], [5.06, 8.86, 35.54], [2.35, 8.92, 35.57], [0.88, 0.38, 34.85], [3.59, 7.69, 34.86], [5.06, 6.49, 34.14], [2.36, 1.55, 34.17], [3.83, 8.49, 33.05], [1.15, 9.26, 33.07], [2.97, 0.29, 31.87], [0.24, 7.75, 31.88], [4.84, 9.34, 30.67], [2.13, 8.48, 30.64], [3.2, 1.22, 29.48], [0.52, 6.83, 29.48], [2.27, 7.66, 28.8], [4.88, 0.44, 28.87], [3.81, 8.56, 28.12], [0.93, 9.1, 28.1], [4.48, 1.16, 26.97], [1.84, 6.92, 27.06], [0.02, 7.77, 26.49]], "relaxed_positions_A": [[5.35, 0.51, 6.76], [0.87, 8.28, 6.85], [3.27, 0.29, 6.93], [4.7, 2.63, 7.27], [2.88, 2.09, 7.93], [0.09, 6.87, 7.96], [1.1, 0.92, 8.52], [2.49, 8.78, 8.64], [2.05, 3.75, 8.72], [4.57, 5.41, 9.05], [1.66, 6.72, 9.1], [4.66, 8.28, 9.16], [5.42, 3.35, 9.25], [3.74, 1.37, 9.59], [5.42, 0.3, 10.24], [2.77, 5.18, 10.02], [1.65, 8.97, 10.74], [0.11, 6.92, 11.02], [0.69, 2.08, 11.06], [3.75, 3.74, 11.24], [1.1, 4.94, 11.35], [3.41, 6.6, 11.55], [2.81, 1.74, 11.61], [4.37, 9.48, 11.88], [2.71, 8.38, 12.44], [0.0, 3.51, 12.44], [1.03, 7.31, 13.02], [2.61, 5.32, 13.3], [2.01, 0.43, 13.33], [4.39, 2.05, 13.55], [1.68, 3.3, 13.64], [4.71, 4.92, 13.86], [5.31, 0.02, 13.89], [3.73, 7.78, 14.17], [0.0, 6.71, 14.75], [2.71, 1.84, 14.75], [1.68, 5.63, 15.33], [0.1, 3.65, 15.62], [0.7, 8.49, 15.65], [3.73, 0.37, 15.86], [1.03, 1.62, 15.96], [3.41, 3.24, 16.18], [2.81, 8.09, 16.21], [4.39, 6.11, 16.49], [2.71, 5.03, 17.07], [0.0, 0.16, 17.07], [1.03, 3.95, 17.65], [2.61, 1.97, 17.93], [2.01, 6.82, 17.96], [4.39, 8.44, 18.18], [1.68, 9.68, 18.27], [4.71, 1.56, 18.49], [5.31, 6.41, 18.52], [3.73, 4.43, 18.8], [0.0, 3.35, 19.38], [2.71, 8.22, 19.38], [1.65, 2.25, 19.95], [0.09, 0.24, 20.18], [0.69, 5.13, 20.3], [3.81, 6.8, 20.5], [1.05, 7.99, 20.6], [3.39, 9.64, 20.77], [2.82, 4.82, 20.81], [4.32, 2.74, 21.04], [2.69, 1.67, 21.63], [0.06, 6.55, 21.82], [0.98, 0.65, 22.18], [2.71, 8.37, 22.59], [1.98, 3.5, 22.61], [4.37, 5.0, 22.74], [1.88, 6.3, 22.81], [4.76, 7.97, 23.14], [5.24, 2.94, 23.02], [3.78, 1.0, 23.34], [0.13, 9.71, 23.82], [2.81, 4.82, 23.89], [1.87, 9.03, 24.58], [0.68, 1.82, 24.73], [3.67, 3.31, 24.89], [2.72, 1.22, 25.38], [2.61, 5.21, 49.25], [3.34, 2.1, 48.54], [0.73, 5.77, 48.63], [5.11, 3.67, 47.19], [2.49, 4.4, 47.31], [0.6, 5.23, 46.74], [3.4, 2.75, 46.71], [4.51, 1.27, 46.04], [1.82, 6.76, 46.1], [3.75, 3.5, 44.87], [1.1, 4.51, 44.95], [2.99, 5.18, 43.8], [0.26, 2.91, 43.81], [4.81, 4.45, 42.63], [2.09, 3.67, 42.62], [3.58, 6.45, 41.54], [0.87, 1.66, 41.51], [2.35, 2.81, 40.84], [5.06, 5.25, 40.82], [3.58, 4.08, 40.14], [0.88, 4.02, 40.12], [4.79, 6.11, 39.04], [2.11, 2.01, 39.02], [2.97, 5.34, 37.84], [0.28, 2.75, 37.85], [3.87, 1.98, 36.65], [1.14, 6.08, 36.67], [5.07, 4.01, 35.56], [2.36, 4.07, 35.58], [0.9, 5.28, 34.86], [3.6, 2.84, 34.87], [5.08, 1.64, 34.16], [2.37, 6.44, 34.18], [3.85, 3.65, 33.06], [1.17, 4.42, 33.08], [2.99, 5.18, 31.88], [0.26, 2.91, 31.89], [4.88, 4.57, 30.79], [2.19, 3.51, 30.79], [3.2, 6.17, 29.52], [0.54, 1.88, 29.48], [2.27, 2.86, 28.89], [4.93, 5.36, 28.92], [3.86, 3.71, 28.31], [1.05, 4.33, 28.45], [4.66, 5.98, 27.09], [1.84, 2.15, 27.17], [5.33, 3.1, 26.48], [2.61, 0.34, 49.25], [3.34, 6.97, 48.54], [0.73, 0.9, 48.63], [5.11, 8.54, 47.19], [2.49, 9.27, 47.31], [0.6, 0.36, 46.74], [3.4, 7.62, 46.71], [4.51, 6.14, 46.04], [1.82, 1.89, 46.1], [3.75, 8.37, 44.87], [1.1, 9.38, 44.95], [2.99, 0.31, 43.8], [0.26, 7.78, 43.81], [4.81, 9.32, 42.63], [2.09, 8.54, 42.62], [3.58, 1.58, 41.54], [0.87, 6.53, 41.51], [2.35, 7.68, 40.84], [5.06, 0.38, 40.82], [3.58, 8.95, 40.14], [0.88, 8.89, 40.12], [4.79, 1.24, 39.04], [2.11, 6.88, 39.02], [2.97, 0.47, 37.84], [0.28, 7.62, 37.85], [3.87, 6.85, 36.65], [1.14, 1.21, 36.67], [5.07, 8.88, 35.56], [2.36, 8.94, 35.58], [0.9, 0.41, 34.86], [3.6, 7.71, 34.87], [5.08, 6.51, 34.16], [2.37, 1.57, 34.18], [3.85, 8.52, 33.06], [1.17, 9.29, 33.08], [2.99, 0.31, 31.88], [0.26, 7.78, 31.89], [4.85, 9.38, 30.69], [2.13, 8.51, 30.66], [3.19, 1.25, 29.51], [0.52, 6.84, 29.51], [2.26, 7.67, 28.81], [4.86, 0.48, 28.89], [3.81, 8.59, 28.15], [0.92, 9.13, 28.13], [4.48, 1.19, 26.99], [1.83, 6.97, 27.07], [0.01, 7.84, 26.52]], "largest_force_eV_per_A": 0.018}, "notes_on_the_results": {"warnings": ["YScO₃'s bare levels, and so the dipole, are those of its partly filled plane, and may be far from a real surface's. So may the line-up, where the crystals hardly bond.", "The slab of BiTaO₄ carries a field, by which its levels are put 0.12 eV lower at the interface than in its middle. The values are less sure for that.", "BiTaO₄'s bare levels, and so the dipole, are those of its partly filled plane, and may be far from a real surface's. So may the line-up, where the crystals hardly bond."]}, "run_times": ["structure search with the learned potential PET-MAD and D3 (176 atoms): 577 s on 16 vCPUs (AMD EPYC).", "r²SCAN+rVV10 potentials and edges of a bulk crystal in our DFT code, 2 runs (20 to 24 atoms): 6 to 13 s each on 16 vCPUs (AMD EPYC).", "HSE06 band edges of a bulk crystal in our DFT code, 2 runs (20 to 24 atoms): 14 to 16 s each on 60 vCPUs (AMD EPYC).", "r²SCAN+rVV10 relaxation of a slab in our DFT code, 5 runs (80 to 176 atoms): 101 to 681 s each on 16 vCPUs (AMD EPYC, Intel Xeon).", "r²SCAN+rVV10 single point of a slab in our DFT code, 5 runs (80 to 176 atoms): 27 to 357 s each on 16 vCPUs (AMD EPYC, Intel Xeon)."]}